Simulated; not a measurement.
{"film": "amorphous Ga–Zn oxide (Ga:Zn = 1:5)", "defect": "an added N₂ molecule", "series": "N₂ molecules in amorphous Ga–Zn oxide (Ga:Zn = 1:5), from site to site", "method": "Plane-wave PAW DFT in our DFT code, at the one k-point (¼, ¼, ¼) and at the film's own fixed lattice. r²SCAN found the structures, with the middle of a smooth cutoff at 330 eV in the searches and then at 540 eV. HSE06, DD-PBE0 and HISS are single points at those structures, at 510 eV. DD-PBE0 has 1/ε∞ = 0.288 of exact exchange, by the film's calculated ε∞, and HISS is a double range-separated hybrid. An even number of electrons was relaxed without spin, and then tested for a lower magnetic state in r²SCAN, but not in the hybrids. \"HSE06, relaxed\" is no single point, but has each structure converged again in HSE06. At each charge DFT relaxed starting structures about the site. Where a first round of those gave a form of the wanted sort, with an even number of electrons, a learned potential proposed more. The lowest form of that sort was taken, which needn't be the lowest in the cell. Where hops were searched, it then settled, step by step, into any lower minimum that it reaches with its charge kept, either over less than 0.2 eV or, if that minimum is no hop away, by a way no higher than its lowest hop. The film wasn't annealed about it. Only whole, neutral N₂ was searched. The first starts lay within about 3.5 Å of the chosen O, and were followed wherever they relaxed to. No dispersion correction was added, which would lower a molecule's energy in the film. Its turning and rattling are treated as harmonic vibrations, which is crude in a wide void. A formation energy counts from the free molecule at rest. The edges are from a 2×2×2 mesh through Γ. Electrons that spread over more than a quarter of the atoms are the band's, and give no value. Atoms' charges and spins, lengths and harmonic wavenumbers are r²SCAN's, the last with all but the defect's own atoms held. A free energy adds the ideal gases, those atoms' modes and an O₂'s spin states, less the chosen O's three modes for each O of the film that those atoms include or replace, and no other change in the film's vibrations or edges. To see whether the glass itself had relaxed, each of r²SCAN's forms was undone and relaxed, which can miss a gain. A form one hop away wasn't, and may include one. It's the end of a hop that was recorded, and others may end lower. In, Ga and Zn count as bonded to O, F or N within 2.65, 2.35 and 2.5 Å, and to Cl within 0.35 more. Two anions are bonded within 2.1 Å, or 2.3 with Cl. A metal's count of O leaves out an added O₂. Its bond to O is broken or made if it passes that length by 0.15 Å on both sides. Coordinates are in Å from the middle of the defect's anions, or from the O that has most of a lone hole, as are a form's distances to the chosen site and to other forms. The film's change leaves out any atom that is added or taken out, with its bonds.", "film's_making": "The film is modelled by 7 cubic, periodic and stoichiometric cells of 150 atoms, with no surface and no hydrogen of their own. A learned potential cooled each from a melt, at 30 K/ps from 1,900 to 700 K, at no pressure. Most compositions were cooled more slowly, but those like this one then tend to crystallise. 1 more of this film's cells was dropped for beginning to crystallise. r²SCAN relaxed the cells to zero pressure, though a cube keeps a shear stress of about 1 GPa, and aged them: it put a vacancy (neutral, and +2) or a proton at each O, or a hydride beside each metal atom, relaxed, undid that and relaxed again, and kept any form that was over 0.04 eV lower with no O–O or metal–metal bond. A wider search can still find lower ones. A sputtered or ALD film isn't made so, and its structure may differ.", "known_errors": "At 30 sites of ten such defects in three compositions, r²SCAN's search was repeated with up to twice the starts and other random shakes. Of their 55 forms, 51 kept their energy within 0.05 eV. The other four differed by 0.3 to 0.5 eV (20 to 35% of r²SCAN's mean gap), two each way, so a search can miss a lower form. In cells four times as large, relaxed again in r²SCAN at the lower cutoff and with no new search, 55 formation energies moved by 0.13 eV, and 39 levels by 0.12 (root mean squares; both about 9% of that gap). Those of charged added O, of two holes and of two trapped electrons moved by up to 0.5. At the same structures, 16 r²SCAN levels differed in VASP by 0.04 eV, and 47 formation energies by 0.08 (root mean squares; 3 and 6% of that gap).", "lab_check": "No energy or level of this defect in an amorphous film was compared with a measurement, so those and their trends with composition are unchecked.", "cell": {"atoms": "Ga12 Zn60 O78", "side_Å": 12.24, "film's_density_g/cm³": 5.27}, "site": "cell 6, site 84, an O that was chosen beside its cell's widest void", "cell's_gap_eV": {"r²SCAN": 1.38, "HSE06": 2.57, "DD-PBE0": 3.63, "HISS": 3.46, "HSE06, relaxed": 2.59}, "charges": [{"charge": "0", "starting_structures": "27", "it_is": "an N₂ molecule", "bonds": ["N–N at 1.099 Å"], "its_anions": [{"atom": "N", "its_metals_(and_how_many_O_each_has)": "none", "Bader_charge_e": -0.04}, {"atom": "N", "its_metals_(and_how_many_O_each_has)": "Zn at 2.44 Å (4 O)", "Bader_charge_e": -0.08}], "from_the_chosen_site_Å": 2.35, "film's_change": {"furthest_move": "Zn by 1.04 Å", "move_over_0.5_Å": "3 Zn and 2 O", "bonds_broken": "4 Zn–O", "bonds_made": "5 Zn–O"}, "its_own_atoms'_wavenumbers_cm⁻¹": [2330, 265, 253, 182, 153, 141], "formation_energy_eV": {"r²SCAN": 1.02, "HSE06": 1.5, "DD-PBE0": 1.45, "HISS": 1.39, "HSE06, relaxed": 1.49}, "to_add_for_a_free_energy_eV": {"against": "1 bar of N₂"}}], "notes": ["At charge 0, this is the form into which it settled while its hops were searched, 0.24 eV under the first search's lowest in r²SCAN."], "note_on_the_runs": "A run of rough relaxations has up to four, with the time of all and the steps of the longest.", "run_times": ["rough r²SCAN relaxations of a search, in our DFT code, 10 runs (150 to 152 atoms): 60 to 1,050 s each on 4 vCPUs (AMD EPYC, AMD EPYC 9755, Intel Xeon).", "relaxations with a learned potential, and not DFT (152 atoms): 6 s on one shared H100.", "r²SCAN relaxation and single point, in our DFT code, 4 runs (150 to 152 atoms): 180 to 641 s each on 8 vCPUs (AMD EPYC, AMD EPYC 9755, Intel Xeon).", "single points in HSE06, DD-PBE0, HISS, with the search for lower states, in our DFT code, 3 runs (150 to 152 atoms): 35 to 67 s each on one H100.", "HSE06 relaxation and single point, in our DFT code, 3 runs (150 to 152 atoms): 18 to 22 s each on one H100.", "r²SCAN force constants by finite differences, in our DFT code, 3 runs (150 to 152 atoms): 317 to 1,192 s each on 8 vCPUs (AMD EPYC, Intel Xeon).", "the molecule N₂ in each method, with its modes, in our DFT code (2 atoms): 271 s on 8 vCPUs (AMD EPYC 9755).", "single points in r²SCAN, HSE06, DD-PBE0, HISS, with the search for lower states, in our DFT code (150 atoms): 99 s on one H100.", "single points in HSE06, with the search for lower states, in our DFT code (150 atoms): 33 s on one H100."]}